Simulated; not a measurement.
{"formula": "Sc4IrCu3", "space_group": "R-3m", "property": "orbital make-up of the electronic states", "method": {"name": "r²SCAN, with Löwdin's projections of the states", "program": "our DFT code", "known_error": "In our tests on 61 crystals, our DFT code and VASP agreed within 0.05 eV on a centre and 1 point on a share nine times in ten, but another choice of orbitals often changes a share by 10 to 60% of itself, and typically moves a centre by 0.1 eV, or by 0.3 for an early metal's d and 0.7 for a metal's p."}, "notes": ["Our DFT code projects the states on free atoms' orbitals, made orthogonal by Löwdin's method, and our own script averages over energy, so counts and shares are approximate.", "A shell's centre is the mean energy of the middle 80% of its filled states, over all its element's atoms, and its marks are the means around their 10% and 90% points. Its count includes its share of the bonds, so a formally empty shell has one too.", "Energies are from the Fermi level, and states are counted down to −12 eV, or −17 for Sc 3d. A shell may have gaps between its marks, so its centre is a mean and needn't be a level. Weight in a distant band can pull a mark far out, and the centre too.", "Densities of states are of both spins, and are converged to about 5%, except beside narrow peaks and in dips. Those at the Fermi level are averaged over about 0.1 eV, so beside a steep edge they take in its tail.", "The rest of the states lies in shells that aren't named, such as most elements' outer s, or in no orbital, as between the atoms. Most metals' empty p shells aren't projected on, so their neighbours' counts and shares take in part of that weight.", "The d shell of Sc is wide enough to take in part of the neighbours' states, so its weight in the filled states and at the Fermi level can be too high.", "These states are calculated without spin–orbit coupling, which would split Ir 5d."], "caution": "The crystal's structure or ground state is in some doubt; see the notes after the results.", "values": {"filled_shells": {"Sc 3d": {"electrons_per_atom": 1.9, "centre_eV": -2.2, "lower_mark_eV": -4.3, "upper_mark_eV": -0.3}, "Ir 5d": {"electrons_per_atom": 8.1, "centre_eV": -3.01, "lower_mark_eV": -4.1, "upper_mark_eV": -2.0}, "Cu 3d": {"electrons_per_atom": 9.7, "centre_eV": -3.35, "lower_mark_eV": -3.9, "upper_mark_eV": -2.6}}, "states_at_the_fermi_level_per_eV_per_atom": 0.7, "mean_states_per_eV_per_atom_in_ranges_from_the_fermi_level": {"−1.5 to 0 eV": 0.51, "−0.3 to 0 eV": 0.57, "0 to 0.3 eV": 0.68, "0 to 1.5 eV": 0.72}, "shares_at_the_fermi_level_percent": {"Sc 3d": 57, "Cu 3d": 8, "Ir 5d": 4, "the rest": 31}, "states_at_the_fermi_level_per_eV_per_atom_of_its_element": {"Sc 3d": 0.8, "Ir 5d": 0.23, "Cu 3d": 0.14}}, "structure": {"cell": {"a": 4.566, "c": 22.402}, "sites": [["Sc", "6c", 0, 0, 0.1238], ["Sc", "6c", 0, 0, 0.3741], ["Ir", "3a", 0, 0, 0], ["Cu", "3b", 0, 0, 0.5], ["Cu", "6c", 0, 0, 0.2503]], "relaxed_in": "r²SCAN", "starting_structure": "a guess, made by putting other elements into another crystal's structure, and relaxing or resizing it with learned potentials"}, "ground_state": {"method": "r²SCAN", "program": "our DFT code", "energy_above_hull_meV_per_atom": 0, "magnetic_order": "none"}, "notes_on_the_results": {"notes": ["Within 1.5 eV of the Fermi level the density of states, per eV and atom and averaged over about 0.1 eV, is highest (1.24) at the upper end of that range. Within 1.5 eV of the Fermi level it is lowest (0.30) at −1.40 eV.", "The remaining notes are on the crystal's structure and ground state.", "Learned potentials relaxed some other structures of this formula and put them higher, and DFT didn't calculate them, so one may still be lower."]}, "run_times": {"this_property": ["Our DFT code, r²SCAN single point with density of states (8 atoms, 9×9×9 k-mesh, 17×17×17 k-mesh for the density of states): 28 s on 16 vCPUs (AMD EPYC)."]}}